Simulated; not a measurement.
{"subject": "Diffusion of O as an interstitial along the (101)[010] symmetric tilt boundary of CuAl2 (θ phase)", "series": ["Interstitials diffusing along the (101)[010] symmetric tilt boundary of CuAl2 (θ phase), in which the moving element changes", "Diffusion of O as an interstitial along grain boundaries of CuAl2 (θ phase), in which the boundary changes"], "method": "Plane-wave PAW r²SCAN, at a cutoff of 540 eV, with no spin–orbit coupling, zero-point energy, tunnelling or entropy. The periodic cell has 168 sites and one defect, 9.8 Å from its images. Its size is fixed, as are the atoms at its second boundary, 13.3 Å away. The perfect crystal's cell has 96 sites, and meshes that are about as dense. A learned potential proposed the defect's forms and the hops between them, some of several atoms at once, within about 4.5 Å of the boundary. An optimiser of ours then relaxed on r²SCAN's forces the forms that might be lowest, and the forms and saddles of the lowest routes, aiming at 0.03 eV/Å, on 4 k-points and with a Gaussian smearing of 0.25 eV. Those runs had no spin. Hops in which atoms pass from site to site in a ring round the cell, or that take an antisite about half its width from the rest of the defect, were left out. Each relaxed hop was traced from end to end, in steps that move no atom by more than about 1 Å, so a short one may have no points but its ends and its top. No frequencies were calculated. Each energy is a single point on 23 k-points, with a search for lower electronic states, extrapolated from a smearing of 0.15 eV. There the program solves a few k-points and interpolates to the rest, and the search's trials take a coarser mesh. The other methods are such single points on r²SCAN's deciding structures, on 23 k-points, scaled to their own volume of CuAl2: PBEsol (510 eV, lengths × 1.0011) and RPBE (510 eV, lengths × 1.0199). Lengths, charges and moments are r²SCAN's. A route is a chain of hops that carries O on without end, at least partly along the named direction, and its migration barrier is its highest point over that defect's lowest form. Each migration barrier counts from the lowest state in its own cell, so where the boundary binds the mover it can have a higher one than the crystal and still carry more.", "known_errors": "In random cases without a gap, a second search, twice as hard and on another potential, changed the easiest direction's value by 0.03 eV on average (2% of the mean value), and by over 0.1 eV in 4 of 32, and the other direction's by 0.02 eV on average (1% of the mean value), and by over 0.1 eV in 3 of 32. In tests, mostly of metals' grain boundaries, a new search in a cell of about twice the area changed the easiest direction's value by 0.15 eV on average (8% of the mean value), and by over 0.1 eV in 7 of 12, and the other direction's by 0.13 eV on average (6% of the mean value), and by over 0.1 eV in 3 of 11. One ordered boundary or interface at 0 K isn't a real one, which is more disordered and has many routes.", "lab_check": "Too few measurements could be compared to pass or fail our migration barriers in conducting compounds. The mean error of r²SCAN was 1.56 eV for 3 loosely measured activation energies of guests in films of TiN (205% of their size, with all of ours too high). Such measurements disagree widely, and a film may have open gaps between its grains.", "clean_boundary": {"method": "r²SCAN", "crystal": "θ phase", "disorientation_deg": 77.37, "energy_J_m2": 0.232, "excess_volume_A": 0.16, "work_of_separation_J_m2": 2.21, "roomiest_hole_radius_A": 1.97, "roomiest_hole_radius_in_the_bulk_A": 1.85, "repeat_in_coincidence_cells": 1, "found_by": "A search of 2,770 trials on interatomic potentials, ranked by the learned PET-MAD, varied the grains' slide, the boundary's number of atoms and its repeat, at the crystal's composition. r²SCAN relaxed the lowest candidates, and this is the lowest of those that ended soundly, or the simplest that ties with it. Another form lies within 3% of its energy."}, "in_the_perfect_crystal": [{"defect": "O as an interstitial", "searched": {"PET-MAD": {"starts": 27, "forms": 2, "paths": 23}, "r²SCAN": {"forms": 1, "paths": 1}}, "forms": [{"form": "A", "O": {"neighbours_A": {"Al": [1.92, 1.92, 1.92, 1.92]}, "next_atom_beyond_those_A": 3.07, "Voronoi_volume_A3": 10.5}, "over_the_lowest_form_eV": {"r²SCAN": 0.0}}], "main_hops": [{"hop": 1, "between_forms": ["A", "A"], "atoms_that_move_A": [["O", 2.4]], "O_at_the_top": {"neighbours_A": {"Al": [1.76, 1.76, 1.98]}, "next_atom_beyond_those_A": 2.66, "Voronoi_volume_A3": 10.8, "Bader_charge_e": -1.82}, "top_over_its_two_ends_eV": {"r²SCAN": [1.36, 1.36]}, "top_over_the_lowest_form_eV": {"r²SCAN": 1.36}}], "lowest_route_in_any_direction": {"hops_in_a_repeat": 2, "repeat_A": 4.8, "highest_hop": 1, "migration_barrier_eV": {"r²SCAN": 1.36, "PBEsol": 1.18, "RPBE": 1.07}}}], "at_the_boundary": [{"defect": "O as an interstitial", "searched": {"PET-MAD": {"starts": 106, "forms": 13, "paths": 259}, "r²SCAN": {"forms": 6, "paths": 5, "further_tops_looked_at": 8}}, "forms": [{"form": "A", "O": {"height_A": 0.01, "neighbours_A": {"Al": [1.84, 1.92, 1.93, 2.02]}, "next_atom_beyond_those_A": 3.09, "Voronoi_volume_A3": 11.0}, "over_the_lowest_form_eV": {"r²SCAN": 0.0}}, {"form": "B", "O": {"height_A": 2.2, "neighbours_A": {"Al": [1.8, 1.81, 1.86]}, "next_atom_beyond_those_A": 2.77, "Voronoi_volume_A3": 11.6}, "over_the_lowest_form_eV": {"r²SCAN": 0.7}}, {"form": "C", "O": {"height_A": 0.01, "neighbours_A": {"Al": [1.82, 1.88, 1.88], "Cu": [2.03]}, "next_atom_beyond_those_A": 2.93, "Voronoi_volume_A3": 10.2}, "over_the_lowest_form_eV": {"r²SCAN": 1.73}}], "main_hops": [{"hop": 1, "between_forms": ["A", "B"], "atoms_that_move_A": [["O", 2.53]], "O_at_the_top": {"height_A": 0.96, "neighbours_A": {"Al": [1.84, 1.85, 1.95, 2.22]}, "next_atom_beyond_those_A": 2.78, "Voronoi_volume_A3": 11.0}, "top_over_its_two_ends_eV": {"r²SCAN": [1.51, 0.81]}, "top_over_the_lowest_form_eV": {"r²SCAN": 1.51}}, {"hop": 2, "between_forms": ["C", "A"], "atoms_that_move_A": [["O", 1.83]], "O_at_the_top": {"height_A": 0.01, "neighbours_A": {"Al": [1.87, 1.88, 1.99, 2.13], "Cu": [2.43]}, "next_atom_beyond_those_A": 2.93, "Voronoi_volume_A3": 10.1}, "top_over_its_two_ends_eV": {"r²SCAN": [0.31, 2.04]}, "top_over_the_lowest_form_eV": {"r²SCAN": 2.04}}, {"hop": 3, "between_forms": ["C", "B"], "atoms_that_move_A": [["O", 3.11]], "O_at_the_top": {"height_A": 0.95, "neighbours_A": {"Al": [1.79, 1.82], "Cu": [2.06]}, "next_atom_beyond_those_A": 2.4, "Voronoi_volume_A3": 11.2}, "top_over_its_two_ends_eV": {"r²SCAN": [0.49, 1.52]}, "top_over_the_lowest_form_eV": {"r²SCAN": 2.22}}], "lowest_route_along_[010]": {"hops_in_a_repeat": 3, "repeat_A": {"[010]": 3.0, "[-101]": 3.84}, "highest_hop": 3, "migration_barrier_eV": {"r²SCAN": 2.22, "PBEsol": 2.03, "RPBE": 1.91}}, "lowest_route_along_[-101]": {"hops_in_a_repeat": 3, "repeat_A": {"[010]": 3.0, "[-101]": 3.84}, "highest_hop": 3, "migration_barrier_eV": {"r²SCAN": 2.22, "PBEsol": 2.03, "RPBE": 1.91}}}], "result": {"in the perfect crystal": {"migration_barrier_eV": {"r²SCAN": 1.36, "PBEsol": 1.18, "RPBE": 1.07}}, "along [010]": {"migration_barrier_eV": {"r²SCAN": 2.22, "PBEsol": 2.03, "RPBE": 1.91}}, "along [-101]": {"migration_barrier_eV": {"r²SCAN": 2.22, "PBEsol": 2.03, "RPBE": 1.91}}, "segregation_energy_eV_negative_if_bound": {"r²SCAN": -0.54, "PBEsol": -0.51, "RPBE": -0.5}, "easiest_top_over_the_lowest_state_in_the_perfect_crystal_eV": {"r²SCAN": 1.68, "PBEsol": 1.52, "RPBE": 1.41}, "easiest_direction_less_the_perfect_crystal_eV": {"r²SCAN": 0.86, "PBEsol": 0.85, "RPBE": 0.84}, "agreement": "The methods agree on the sign. In r²SCAN, PBEsol and RPBE the migration barrier is higher along the boundary. They span 0.02 eV, or 2% of the largest.", "with_the_segregation_energy_counted": {"about": "That difference plus the segregation energy is the change in the activation energy of the flux that this defect carries, while it's dilute and in equilibrium with the perfect crystal. A strongly bound one soon fills its sites, and then gains less. Another defect may carry more.", "easiest_direction_less_the_perfect_crystal_eV": {"r²SCAN": 0.32, "PBEsol": 0.34, "RPBE": 0.34}, "agreement": "The methods agree on the sign. In r²SCAN, PBEsol and RPBE that flux has a higher activation energy along the boundary. They span 0.02 eV, or 6% of the largest."}, "log10_rates": {"about": "The common logarithm of (kT/h) exp(−E/kT), per second, with that migration barrier as E. The prefactor is assumed, and entropies and correlation are left out, so it may be off by a few powers of ten. It's for a defect that is already there.", "at_100_C": {"easiest direction": {"r²SCAN": -17.1, "PBEsol": -14.5, "RPBE": -12.9, "spread": 4.2}, "perfect crystal": {"r²SCAN": -5.5, "PBEsol": -3.0, "RPBE": -1.6, "spread": 3.9}}, "at_400_C": {"easiest direction": {"r²SCAN": -3.5, "PBEsol": -2.1, "RPBE": -1.2, "spread": 2.3}, "perfect crystal": {"r²SCAN": 3.0, "PBEsol": 4.3, "RPBE": 5.1, "spread": 2.1}}}}, "structures": {"of": "O as an interstitial, at the boundary, relaxed in r²SCAN", "cell_A": [[9.0021, -3.8423, 0.0], [6.0014, 7.6847, 0.0], [0.0, 0.0, 26.5595]], "boundary_at_z_A": 13.28, "symbols": "Al Al Cu Al Cu Cu Al Al Al Cu Al Cu Cu Al Al Al Cu Al Cu Cu Al Al Al Cu Al Cu Cu Al Al Al Cu Al Al Cu Al Al Cu Al Al Cu Al Al Cu Al Al Al Cu Al Cu Al Al Cu Al Al Cu Al Al Cu Al Al Cu Al Al Al Al Cu Al Al Cu Al Al Cu Al Al Cu Al Al Cu Al Al Al Cu Al Cu Al Al Cu Al Al Cu Al Al Cu Al Al Cu Al Al Al Al Cu Al Al Cu Al Al Cu Al Al Cu Al Al Cu Al Al Al Cu Al Cu Al Al Cu Al Al Cu Al Al Cu Al Al Cu Al Al Al Al Cu Al Al Cu Al Al Cu Al Al Cu Al Al Cu Al Al Al Cu Al Cu Al Al Cu Al Al Cu Al Al Cu Al Al Cu Al Al O", "lowest_form_A": [[1.08, 3.94, 0.0], [-2.0, 4.81, 0.0], [0.04, 6.2, 0.0], [-0.94, 2.45, 1.57], [-0.03, 0.06, 1.96], [-0.03, 0.06, 24.6], [-0.94, 2.45, 24.99], [7.08, 3.94, 0.0], [4.01, 4.81, 0.0], [6.04, 6.2, 0.0], [5.07, 2.45, 1.57], [5.97, 0.06, 1.96], [5.97, 0.06, 24.6], [5.07, 2.45, 24.99], [4.08, 7.78, 0.0], [1.0, 8.65, 0.0], [3.04, 10.04, 0.0], [2.07, 6.29, 1.57], [2.97, 3.9, 1.96], [2.97, 3.9, 24.6], [2.07, 6.29, 24.99], [10.08, 7.78, 0.0], [7.01, 8.65, 0.0], [9.04, 10.04, 0.0], [8.07, 6.29, 1.57], [8.97, 3.9, 1.96], [8.97, 3.9, 24.6], [8.07, 6.29, 24.99], [-0.9, 5.43, 2.37], [0.96, 3.92, 3.51], [-0.0, 1.59, 3.81], [-2.04, 3.08, 4.18], [-0.95, 5.43, 5.38], [0.0, 3.08, 5.7], [2.05, 4.59, 6.05], [-2.04, 3.09, 7.24], [0.01, 4.59, 7.59], [0.96, 2.24, 7.91], [2.06, 4.59, 9.1], [0.01, 6.07, 9.51], [-0.96, 3.73, 9.77], [0.92, 2.24, 10.92], [0.03, 7.63, 11.33], [1.05, 5.31, 11.73], [-1.26, 3.57, 13.29], [2.16, 2.68, 13.28], [-0.01, 1.48, 13.28], [1.05, 5.3, 14.84], [0.03, 7.63, 15.24], [0.92, 2.24, 15.64], [-0.96, 3.73, 16.79], [0.01, 6.07, 17.06], [2.06, 4.58, 17.47], [0.96, 2.24, 18.66], [0.01, 4.59, 18.97], [-2.04, 3.09, 19.33], [2.04, 4.59, 20.52], [0.0, 3.09, 20.86], [-0.96, 5.43, 21.19], [-2.04, 3.09, 22.38], [-0.0, 1.59, 22.75], [0.96, 3.92, 23.06], [-0.9, 5.43, 24.19], [5.1, 5.43, 2.37], [6.97, 3.92, 3.5], [6.0, 1.59, 3.82], [3.96, 3.08, 4.18], [5.05, 5.43, 5.37], [6.0, 3.08, 5.7], [8.06, 4.58, 6.04], [3.96, 3.09, 7.23], [6.01, 4.59, 7.58], [6.97, 2.24, 7.92], [8.06, 4.59, 9.11], [6.01, 6.09, 9.45], [5.03, 3.76, 9.77], [6.88, 2.27, 10.91], [6.06, 7.62, 11.31], [6.96, 5.23, 11.69], [4.96, 3.74, 13.29], [7.99, 2.83, 13.28], [5.92, 1.48, 13.28], [6.95, 5.22, 14.88], [6.06, 7.62, 15.25], [6.88, 2.27, 15.65], [5.03, 3.76, 16.79], [6.01, 6.09, 17.11], [8.05, 4.59, 17.46], [6.97, 2.25, 18.65], [6.01, 4.59, 18.99], [3.97, 3.09, 19.33], [8.05, 4.58, 20.52], [6.0, 3.09, 20.86], [5.05, 5.43, 21.19], [3.96, 3.08, 22.39], [6.0, 1.59, 22.75], [6.96, 3.92, 23.06], [5.1, 5.43, 24.19], [2.1, 9.27, 2.37], [3.97, 7.76, 3.5], [3.0, 5.43, 3.82], [0.95, 6.93, 4.18], [2.05, 9.27, 5.37], [3.0, 6.93, 5.7], [5.05, 8.43, 6.04], [0.96, 6.93, 7.25], [3.0, 8.43, 7.58], [3.97, 6.09, 7.9], [5.05, 8.44, 9.1], [3.0, 9.92, 9.46], [2.05, 7.59, 9.78], [3.93, 6.09, 10.92], [3.05, 11.45, 11.33], [3.95, 9.04, 11.69], [1.98, 7.6, 13.29], [5.06, 6.71, 13.28], [3.05, 5.33, 13.28], [3.94, 9.04, 14.88], [3.05, 11.46, 15.24], [3.93, 6.09, 15.65], [2.05, 7.59, 16.78], [3.0, 9.93, 17.11], [5.05, 8.43, 17.46], [3.97, 6.09, 18.66], [3.0, 8.43, 18.99], [0.96, 6.93, 19.31], [5.04, 8.43, 20.52], [3.0, 6.93, 20.86], [2.04, 9.27, 21.2], [0.96, 6.93, 22.38], [3.0, 5.43, 22.75], [3.96, 7.77, 23.06], [2.1, 9.27, 24.2], [8.1, 9.27, 2.37], [9.97, 7.76, 3.5], [9.0, 5.43, 3.81], [6.96, 6.93, 4.18], [8.05, 9.28, 5.36], [9.0, 6.92, 5.7], [11.05, 8.43, 6.04], [6.96, 6.93, 7.23], [9.01, 8.43, 7.57], [9.96, 6.08, 7.91], [11.06, 8.42, 9.09], [9.02, 9.93, 9.45], [8.04, 7.6, 9.76], [9.9, 6.09, 10.9], [9.02, 11.46, 11.33], [9.97, 9.06, 11.65], [7.93, 7.55, 13.29], [10.96, 6.72, 13.28], [8.97, 5.3, 13.29], [9.96, 9.05, 14.92], [9.02, 11.46, 15.24], [9.9, 6.09, 15.67], [8.04, 7.6, 16.8], [9.02, 9.93, 17.11], [11.06, 8.43, 17.48], [9.96, 6.08, 18.66], [9.01, 8.43, 18.99], [6.96, 6.93, 19.33], [11.05, 8.43, 20.52], [9.0, 6.93, 20.86], [8.04, 9.27, 21.2], [6.96, 6.93, 22.38], [9.0, 5.43, 22.75], [9.97, 7.77, 23.06], [8.1, 9.27, 24.19], [-0.01, 4.92, 13.29]], "top_of_the_easiest_route_A": [[1.08, 3.94, 0.0], [-2.0, 4.81, 0.0], [0.04, 6.2, 0.0], [-0.94, 2.45, 1.57], [-0.03, 0.06, 1.96], [-0.03, 0.06, 24.6], [-0.94, 2.45, 24.99], [7.08, 3.94, 0.0], [4.01, 4.81, 0.0], [6.04, 6.2, 0.0], [5.07, 2.45, 1.57], [5.97, 0.06, 1.96], [5.97, 0.06, 24.6], [5.07, 2.45, 24.99], [4.08, 7.78, 0.0], [1.0, 8.65, 0.0], [3.04, 10.04, 0.0], [2.07, 6.29, 1.57], [2.97, 3.9, 1.96], [2.97, 3.9, 24.6], [2.07, 6.29, 24.99], [10.08, 7.78, 0.0], [7.01, 8.65, 0.0], [9.04, 10.04, 0.0], [8.07, 6.29, 1.57], [8.97, 3.9, 1.96], [8.97, 3.9, 24.6], [8.07, 6.29, 24.99], [-0.9, 5.43, 2.37], [0.97, 3.93, 3.51], [-0.0, 1.6, 3.81], [-2.04, 3.1, 4.17], [-0.96, 5.44, 5.36], [0.0, 3.09, 5.7], [2.05, 4.59, 6.04], [-2.04, 3.1, 7.22], [0.01, 4.6, 7.58], [0.97, 2.25, 7.91], [2.07, 4.6, 9.15], [0.02, 6.09, 9.46], [-0.94, 3.73, 9.77], [0.94, 2.25, 10.93], [-0.08, 7.69, 11.26], [0.92, 5.2, 11.69], [-1.01, 3.75, 13.29], [2.04, 2.87, 13.3], [0.03, 1.47, 13.3], [0.88, 5.11, 14.98], [0.04, 7.57, 15.25], [0.95, 2.24, 15.68], [-0.94, 3.73, 16.82], [0.0, 6.08, 17.15], [2.06, 4.58, 17.51], [0.98, 2.23, 18.68], [0.0, 4.58, 19.01], [-2.04, 3.08, 19.34], [2.05, 4.58, 20.53], [0.0, 3.08, 20.88], [-0.96, 5.42, 21.21], [-2.04, 3.08, 22.39], [0.0, 1.58, 22.75], [0.96, 3.92, 23.07], [-0.9, 5.43, 24.2], [5.1, 5.43, 2.36], [6.96, 3.93, 3.5], [6.0, 1.6, 3.81], [3.96, 3.09, 4.17], [5.04, 5.44, 5.36], [6.0, 3.09, 5.7], [8.03, 4.6, 6.02], [3.95, 3.1, 7.24], [5.99, 4.6, 7.56], [6.96, 2.25, 7.9], [8.05, 4.61, 9.04], [6.0, 6.1, 9.45], [5.07, 3.75, 9.78], [6.94, 2.21, 10.92], [6.02, 7.62, 11.31], [6.97, 5.29, 11.68], [5.01, 3.68, 13.29], [7.9, 2.96, 13.29], [5.99, 1.42, 13.3], [7.0, 5.24, 14.9], [6.08, 7.63, 15.27], [6.92, 2.22, 15.67], [5.07, 3.73, 16.8], [6.02, 6.08, 17.11], [8.06, 4.58, 17.48], [6.96, 2.23, 18.67], [6.01, 4.58, 19.0], [3.97, 3.08, 19.34], [8.05, 4.58, 20.53], [6.01, 3.08, 20.87], [5.05, 5.43, 21.2], [3.96, 3.08, 22.39], [6.0, 1.59, 22.76], [6.96, 3.92, 23.06], [5.1, 5.43, 24.2], [2.1, 9.28, 2.36], [3.97, 7.77, 3.49], [3.0, 5.43, 3.8], [0.95, 6.93, 4.17], [2.04, 9.28, 5.34], [3.0, 6.93, 5.68], [5.05, 8.43, 6.03], [0.94, 6.94, 7.19], [3.01, 8.45, 7.53], [3.95, 6.1, 7.9], [5.05, 8.43, 9.07], [3.01, 9.92, 9.45], [2.0, 7.64, 9.66], [3.87, 6.11, 10.93], [3.05, 11.47, 11.31], [4.09, 9.18, 11.67], [2.0, 7.68, 13.71], [5.14, 6.66, 13.31], [3.14, 5.21, 13.39], [4.04, 9.09, 14.85], [3.06, 11.45, 15.26], [3.93, 6.1, 15.66], [2.03, 7.58, 16.81], [3.02, 9.91, 17.1], [5.06, 8.42, 17.47], [3.98, 6.09, 18.66], [3.01, 8.43, 18.99], [0.96, 6.93, 19.35], [5.05, 8.42, 20.53], [3.01, 6.92, 20.87], [2.05, 9.27, 21.2], [0.96, 6.93, 22.39], [3.0, 5.43, 22.75], [3.96, 7.76, 23.06], [2.1, 9.27, 24.2], [8.1, 9.28, 2.37], [9.96, 7.77, 3.5], [9.0, 5.44, 3.81], [6.96, 6.93, 4.17], [8.05, 9.28, 5.36], [9.0, 6.94, 5.69], [11.05, 8.43, 6.03], [6.96, 6.94, 7.23], [9.01, 8.44, 7.57], [9.98, 6.1, 7.89], [11.06, 8.43, 9.1], [9.02, 9.92, 9.46], [8.04, 7.6, 9.76], [9.91, 6.1, 10.91], [9.1, 11.43, 11.34], [9.95, 9.02, 11.72], [7.98, 7.57, 13.36], [11.09, 6.64, 13.28], [9.0, 5.32, 13.28], [9.98, 9.06, 14.88], [9.05, 11.44, 15.3], [9.91, 6.08, 15.65], [8.07, 7.58, 16.81], [9.03, 9.91, 17.13], [11.06, 8.41, 17.48], [9.98, 6.07, 18.66], [9.01, 8.41, 19.0], [6.97, 6.92, 19.34], [11.05, 8.42, 20.54], [9.01, 6.92, 20.87], [8.05, 9.26, 21.21], [6.96, 6.92, 22.39], [9.0, 5.43, 22.75], [9.97, 7.76, 23.06], [8.1, 9.27, 24.2], [1.97, 6.54, 12.33]]}, "run_times": ["search for forms and paths on the learned potential PET-MAD (169 atoms): 2,910 s on 16 vCPUs (Intel Xeon).", "r²SCAN relaxations of forms, paths and saddles in the DFT code, 18 runs (97 to 169 atoms): 234 to 5,400 s each on 8 vCPUs (AMD EPYC, Intel Xeon).", "search for forms and paths on the learned potential PET-MAD, 11 runs (97 to 169 atoms): 2 to 1,625 s each on 8 vCPUs (AMD EPYC, Intel Xeon).", "r²SCAN single point, with a search for lower electronic states, in the DFT code, 7 runs (168 to 169 atoms): 34 to 45 s each on one H100.", "PBEsol stresses of the perfect crystal, for its lattice, in the DFT code (6 atoms): 51 s on 16 vCPUs (AMD EPYC).", "PBEsol single point, with a search for lower electronic states, in the DFT code, 3 runs (168 to 169 atoms): 21 to 30 s each on one H100.", "RPBE stresses of the perfect crystal, for its lattice, in the DFT code (6 atoms): 49 s on 16 vCPUs (AMD EPYC).", "RPBE single point, with a search for lower electronic states, in the DFT code, 3 runs (168 to 169 atoms): 23 to 26 s each on one H100.", "r²SCAN single point, with a search for lower electronic states, in the DFT code, 3 runs (96 to 97 atoms): 567 to 1,043 s each on 8 vCPUs (AMD EPYC, Intel Xeon).", "PBEsol single point, with a search for lower electronic states, in the DFT code, 3 runs (96 to 97 atoms): 271 to 347 s each on 8 vCPUs (AMD EPYC, Intel Xeon).", "RPBE single point, with a search for lower electronic states, in the DFT code, 3 runs (96 to 97 atoms): 272 to 378 s each on 8 vCPUs (AMD EPYC, Intel Xeon)."]}